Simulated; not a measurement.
{"series": "Wet etching by F⁻ with NH₄⁺, with 3 further water molecules: Si–NHSiH₃, with NH₂ or F on the centre", "what_changes": "the number of F groups on the centre", "about": "These values are gathered from the members' own records, and the series may have further members that aren't given here. A pair of members is compared in the methods that have both. The methods disagree on it if two put it in opposite orders, each by more than any stated margin, and it's otherwise too close to tell if one is within that margin. Signs are counted likewise. A percentage is null where the mean size is within the margin. Agreement between methods doesn't show that they're right.", "quantities": [{"quantity": "the free-energy barrier at 25 °C, in kJ/mol, as the largest rise from the separate reactants, their complex or an intermediate", "methods_and_checks": ["Each cluster is a free molecule, whose name gives the bond that breaks after a dash, or as atoms 1 and 2 of its SMILES, and one step's rate isn't a film's etch rate. The functionals' values are def2-TZVPD single points by PySCF 2.15.1, in SMD water unless another continuum is named, on B3LYP-D4's structures, which a learned potential proposed, and with B3LYP-D4's vibrations. Any CCSD(T) is Psi4 1.11's DLPNO, with MP2's correction to the basis limit and ωB97M-V's solvation. The separate reactants are the cluster alone, and the etchant with its waters, each at 1 mol/L but for water, which is pure. Every method's barrier is along the path whose top is the lowest found by ωB97M-V, though it may start from a minimum beside that path, and every method's highest free energy is on that same path, which needn't be the lowest by the other methods. These calculations missed their check against measurements. ωB97M-V's barriers are 13 kJ/mol (17%) off on average for molecules in water, and order 49 of 53 clearly different pairs rightly, but its differences are about as far off as the measured ones are large. Against films' etch rates it's 27 kJ/mol (30%) off for Si, Ge and their compounds, and 44 (54%) too low for metals' oxides. It orders only 24 of 35 clear pairs of films rightly, and wrongly makes nitride faster than silica in dilute HF, and Ge slower than Si in H₂O₂.", "The etchant's parts start together, and the cost of bringing them together from a dilute bath is left out."], "members": [{"member": "Si(NH₂)₃–NHSiH₃", "note": "Associative. Its zero leaves out the coming together of F⁻ and NH₄⁺ from a dilute bath, whose free energy is −6 kJ/mol by ωB97M-V at 1 mol/L, from three waters round each.", "ωB97M-V": 68.6, "PBE0-D3(BJ)": 61.0, "r²SCAN-D4": 58.1, "LC-ωPBE-D3(BJ)": 71.9, "ωB97M-V in C-PCM": 66.2}, {"member": "Si(NH₂)₂F–NHSiH₃", "note": "Associative. Its zero leaves out the coming together of F⁻ and NH₄⁺ from a dilute bath, whose free energy is −6 kJ/mol by ωB97M-V at 1 mol/L, from three waters round each.", "ωB97M-V": 43.4, "PBE0-D3(BJ)": 44.4, "r²SCAN-D4": 39.4, "LC-ωPBE-D3(BJ)": 49.0, "ωB97M-V in C-PCM": 46.4}, {"member": "Si(NH₂)F₂–NHSiH₃", "note": "Associative. Its zero leaves out the coming together of F⁻ and NH₄⁺ from a dilute bath, whose free energy is −6 kJ/mol by ωB97M-V at 1 mol/L, from three waters round each. Its record lists a doubt.", "ωB97M-V": 39.9, "PBE0-D3(BJ)": 39.5, "r²SCAN-D4": 35.6, "LC-ωPBE-D3(BJ)": 42.9, "ωB97M-V in C-PCM": 43.1}, {"member": "SiF₃–NHSiH₃", "note": "Associative. Its zero leaves out the coming together of F⁻ and NH₄⁺ from a dilute bath, whose free energy is −6 kJ/mol by ωB97M-V at 1 mol/L, from three waters round each.", "ωB97M-V": 37.3, "PBE0-D3(BJ)": 42.2, "r²SCAN-D4": 38.6, "LC-ωPBE-D3(BJ)": 39.8, "CCSD(T)": 43.3, "ωB97M-V in C-PCM": 35.6}], "agreement": {"margin": 4.0, "all methods": {"on_each_member's_sign": {"agree": 4, "disagree": 0}, "on_each_pair's_order": {"agree": 3, "disagree": 0, "too_close_to_tell": 3}}, "PBE0-D3(BJ) against ωB97M-V": {"on_each_member's_sign": {"agree": 4, "disagree": 0}, "on_each_pair's_order": {"agree": 3, "disagree": 0, "too_close_to_tell": 3}, "mean_difference": -0.525, "mean_absolute_difference_as_percent_of_the_mean_size": 7.3, "mean_absolute_difference_in_changes_between_members_as_percent_of_their_mean_size": 39.9}, "r²SCAN-D4 against ωB97M-V": {"on_each_member's_sign": {"agree": 4, "disagree": 0}, "on_each_pair's_order": {"agree": 3, "disagree": 0, "too_close_to_tell": 3}, "mean_difference": -4.37, "mean_absolute_difference_as_percent_of_the_mean_size": 10.6, "mean_absolute_difference_in_changes_between_members_as_percent_of_their_mean_size": 36.7}, "LC-ωPBE-D3(BJ) against ωB97M-V": {"on_each_member's_sign": {"agree": 4, "disagree": 0}, "on_each_pair's_order": {"agree": 4, "disagree": 0, "too_close_to_tell": 2}, "mean_difference": 3.6, "mean_absolute_difference_as_percent_of_the_mean_size": 7.6, "mean_absolute_difference_in_changes_between_members_as_percent_of_their_mean_size": 9.9}, "ωB97M-V in C-PCM against ωB97M-V": {"on_each_member's_sign": {"agree": 4, "disagree": 0}, "on_each_pair's_order": {"agree": 4, "disagree": 0, "too_close_to_tell": 2}, "mean_difference": 0.525, "mean_absolute_difference_as_percent_of_the_mean_size": 5.4, "mean_absolute_difference_in_changes_between_members_as_percent_of_their_mean_size": 22.1}}}, {"quantity": "the path's highest free energy above the separate reactants at 25 °C, in kJ/mol", "methods_and_checks": ["Each cluster is a free molecule, whose name gives the bond that breaks after a dash, or as atoms 1 and 2 of its SMILES, and one step's rate isn't a film's etch rate. The functionals' values are def2-TZVPD single points by PySCF 2.15.1, in SMD water unless another continuum is named, on B3LYP-D4's structures, which a learned potential proposed, and with B3LYP-D4's vibrations. Any CCSD(T) is Psi4 1.11's DLPNO, with MP2's correction to the basis limit and ωB97M-V's solvation. The separate reactants are the cluster alone, and the etchant with its waters, each at 1 mol/L but for water, which is pure. Every method's barrier is along the path whose top is the lowest found by ωB97M-V, though it may start from a minimum beside that path, and every method's highest free energy is on that same path, which needn't be the lowest by the other methods. These calculations missed their check against measurements. ωB97M-V's barriers are 13 kJ/mol (17%) off on average for molecules in water, and order 49 of 53 clearly different pairs rightly, but its differences are about as far off as the measured ones are large. Against films' etch rates it's 27 kJ/mol (30%) off for Si, Ge and their compounds, and 44 (54%) too low for metals' oxides. It orders only 24 of 35 clear pairs of films rightly, and wrongly makes nitride faster than silica in dilute HF, and Ge slower than Si in H₂O₂.", "The etchant's parts start together, and the cost of bringing them together from a dilute bath is left out."], "members": [{"member": "Si(NH₂)₃–NHSiH₃", "ωB97M-V": 68.6, "PBE0-D3(BJ)": 61.0, "r²SCAN-D4": 58.1, "LC-ωPBE-D3(BJ)": 71.9, "ωB97M-V in C-PCM": 66.1}, {"member": "Si(NH₂)₂F–NHSiH₃", "ωB97M-V": 43.4, "PBE0-D3(BJ)": 44.4, "r²SCAN-D4": 39.1, "LC-ωPBE-D3(BJ)": 49.0, "ωB97M-V in C-PCM": 46.4}, {"member": "Si(NH₂)F₂–NHSiH₃", "ωB97M-V": 39.9, "PBE0-D3(BJ)": 39.5, "r²SCAN-D4": 35.6, "LC-ωPBE-D3(BJ)": 42.9, "ωB97M-V in C-PCM": 43.1}, {"member": "SiF₃–NHSiH₃", "ωB97M-V": 30.0, "PBE0-D3(BJ)": 29.8, "r²SCAN-D4": 24.8, "LC-ωPBE-D3(BJ)": 33.9, "CCSD(T)": 34.4, "ωB97M-V in C-PCM": 29.3}], "agreement": {"margin": 4.0, "all methods": {"on_each_member's_sign": {"agree": 4, "disagree": 0}, "on_each_pair's_order": {"agree": 5, "disagree": 0, "too_close_to_tell": 1}}, "PBE0-D3(BJ) against ωB97M-V": {"on_each_member's_sign": {"agree": 4, "disagree": 0}, "on_each_pair's_order": {"agree": 5, "disagree": 0, "too_close_to_tell": 1}, "mean_difference": -1.8, "mean_absolute_difference_as_percent_of_the_mean_size": 5.1, "mean_absolute_difference_in_changes_between_members_as_percent_of_their_mean_size": 21.8}, "r²SCAN-D4 against ωB97M-V": {"on_each_member's_sign": {"agree": 4, "disagree": 0}, "on_each_pair's_order": {"agree": 5, "disagree": 0, "too_close_to_tell": 1}, "mean_difference": -6.07, "mean_absolute_difference_as_percent_of_the_mean_size": 13.4, "mean_absolute_difference_in_changes_between_members_as_percent_of_their_mean_size": 16.3}, "LC-ωPBE-D3(BJ) against ωB97M-V": {"on_each_member's_sign": {"agree": 4, "disagree": 0}, "on_each_pair's_order": {"agree": 5, "disagree": 0, "too_close_to_tell": 1}, "mean_difference": 3.95, "mean_absolute_difference_as_percent_of_the_mean_size": 8.7, "mean_absolute_difference_in_changes_between_members_as_percent_of_their_mean_size": 7.0}, "ωB97M-V in C-PCM against ωB97M-V": {"on_each_member's_sign": {"agree": 4, "disagree": 0}, "on_each_pair's_order": {"agree": 5, "disagree": 0, "too_close_to_tell": 1}, "mean_difference": 0.75, "mean_absolute_difference_as_percent_of_the_mean_size": 5.2, "mean_absolute_difference_in_changes_between_members_as_percent_of_their_mean_size": 17.4}}}]}